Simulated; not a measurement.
{"material": "P4₂/mbc PdSe(001) on R-3m LaCuO₂(01-12)", "family": "junctions of semiconductors and insulators", "design": {"substrate": "LaCuO2", "film": "PdSe", "fit": 1}, "method": "One abrupt interface between two stoichiometric slabs in vacuum, at 0 K, with the film strained to the substrate. Indices are on the axes of each space group's standard setting. Each crystal was relaxed beforehand in r²SCAN+rVV10 in VASP. The learned potential PET-MAD ranked its faces and endings, and with D3 chose the arrangement, and but for magnetic metals and some other magnets set the film's thinning and inner displacements and each slab's far face, which DFT holds as they are. r²SCAN+rVV10 in our DFT code (PAW, 480 eV, dipole correction) relaxed up to 6 Å on each side of the interface, and the same atoms of each slab alone, for up to three pairs of endings. The values are those of the pair with the highest work of separation less the cost of its two cuts, which is the potential's less what the bare slabs gain in DFT. Band edges are those of the unstrained bulk crystals in HSE06, plus any spin–orbit shift from r²SCAN in VASP, lined up by the atoms' potentials in each slab's middle, and followed to the interface along any field there.", "check_against_measurements": {"summary": "The valence offsets were compared with published measurements on 103 pairs, whatever face was measured, and the conduction offsets on 40, many of them derived from measured gaps. They were 0.91 and 0.93 eV off (root mean square). Half of the valence offsets were within 0.38 eV, but 19 missed by over 1 eV, and the worst by 3.9 eV. Sorted afterwards, those with a face that is said to be made neutral by a partly filled plane, or with a warning of a field, did no better than predicting no change, and those with a gap of over 6 eV were about 1.2 eV off. The work and the dipole are unchecked. About a fifth of the library was added after this comparison: most of its magnets, ordered alloys and semimetals, every crystal of over 24 atoms, and those with Pr, Nd or a noble gas.", "properties": {"valence offset": {"bar": "missed, with a mean error in a change of 0.92 eV, against a bar of 0.35 and 1.76 for predicting no change", "least_change_taken_as_resolved": "0.95 eV"}, "conduction offset": {"bar": "missed, with a mean error in a change of 0.70 eV, against a bar of 0.35 and 1.42 for predicting no change", "least_change_taken_as_resolved": "0.95 eV"}}}, "known_limit": "Our DFT code often warns that a k-mesh, which is shifted off Γ, lacks the crystal's symmetry. For 107 bulk crystals with that warning, the HSE06 gaps were within 0.1 eV of VASP's. Its effect on the slabs is untested.", "warnings": ["Only those faces of PdSe that have small cells were tried, so it may have one of lower energy.", "Nothing tests how far the two crystals would react in time, or whether this interface could be grown. Other faces, endings or oxygen contents can give very different values."], "caution": "Some of these results are doubtful; see the notes after them.", "substrate": {"formula": "LaCuO2", "space_group": "R-3m", "lattice_lengths_A": [3.832, 3.832, 16.906], "face": "(01-12)", "cells_in_the_ending": 1, "outer_planes_before_relaxing": "O, LaCu at 0.7 Å, O at 1.3 Å", "on_the_relaxed_bare_face": "each element's outermost atom lies at a depth of 0.0 Å for O, 0.5 Å for La and 0.6 Å for Cu", "hse06_gap_eV": 3.82, "r2scan_rvv10_gap_without_spin_orbit_coupling_eV": 2.72, "spin_orbit_coupling_included": true, "bare_ionisation_energy_eV": 5.32, "bare_electron_affinity_eV": 1.51}, "film": {"formula": "PdSe", "space_group": "P4_2/mbc", "lattice_lengths_A": [11.649, 11.649, 7.026], "face": "(001)", "cells_in_the_ending": 1, "outer_planes_before_relaxing": "Pd₄, Pd₄Se₈ at 1.7 Å, Se₄ at 1.9 Å (the cut goes through a plane of Pd₈, and leaves it partly filled, with Pd₄)", "on_the_relaxed_bare_face": "each element's outermost atom lies at a depth of 0.0 Å for Se and 0.1 Å for Pd", "note": "The lattice lengths are the unstrained crystal's, and the bare levels the strained film's.", "hse06_gap_eV": 0.91, "r2scan_rvv10_gap_without_spin_orbit_coupling_eV": 0.36, "spin_orbit_coupling_included": true, "bare_ionisation_energy_eV": 6.05, "bare_electron_affinity_eV": 5.14}, "fit": "1 cell of PdSe(001) on 6 of LaCuO₂(01-12), with [010] along [2-1-10], in 139.2 Å² and 312 atoms; the film is strained by +3.9% and −1.3% in the plane and −1.2% along its normal", "values": {"valence_offset_eV": 0.73, "conduction_offset_eV": -2.18, "work_of_separation_J_per_m2": 0.8, "shortest_distance_across_A": 2.04, "interface_dipole_eV": 1.46, "alignment": "straddling (type I), with the lower conduction edge in PdSe and the higher valence edge in PdSe"}, "standard_errors": {}, "definitions": {"valence_offset_eV": "The film's valence edge less the substrate's.", "conduction_offset_eV": "The film's conduction edge less the substrate's.", "work_of_separation_J_per_m2": "The energy to part the interface into two relaxed slabs, with the film still strained.", "shortest_distance_across_A": "The shortest distance between an atom of the substrate and one of the film.", "interface_dipole_eV": "How far joining raises the film's levels against the substrate's, from where a common vacuum level puts them."}, "search": ["the learned potential PET-MAD, with D3's dispersion, relaxed 32 placings, and has a work of separation of 0.91 J/m² for this one", "LaCuO₂ ends, before relaxing and in one cell of its face, in O, LaCu at 0.7 Å, O at 1.3 Å", "PdSe ends, before relaxing and in one cell of its face, in Pd₄, Pd₄Se₈ at 1.7 Å, Se₄ at 1.9 Å (the cut goes through a plane of Pd₈, and leaves it partly filled, with Pd₄)"], "other_endings": [], "bonding": "shortest distance across 2.04 Å (Pd–O, the film's atom first); contacts within 1.17 times their covalent radii and 0.7 Å of both atoms' shortest: Pd–O 1.4 per nm² at 2.04–2.05 Å, Pd–Cu 1.4 per nm² at 2.49 Å, Pd–La 4.3 per nm² at 3.09–3.98 Å, Se–La 5.7 per nm² at 3.24–3.73 Å", "structure": {"cell_A": [[11.496, 0.0, 0.0], [0.0, 12.108, 0.0], [0.0, 0.0, 56.0]], "symbols": "O La Cu O O La Cu O O La Cu O O La Cu O O La Cu O O La Cu O O La Cu O O La Cu O O La Cu O O La Cu O O La Cu O O La Cu O O La Cu O O La Cu O O La Cu O O La Cu O O La Cu O O La Cu O O La Cu O O La Cu O O La Cu O O La Cu O O La Cu O O La Cu O O La Cu O O La Cu O O La Cu O O La Cu O O La Cu O O La Cu O O La Cu O O La Cu O O La Cu O O La Cu O O La Cu O O La Cu O Pd Pd Pd Pd Se Se Se Se Pd Pd Pd Pd Se Se Se Se Se Se Se Se Pd Pd Pd Pd Pd Pd Pd Pd Se Se Se Se Pd Pd Pd Pd Se Se Se Se Se Se Se Se Pd Pd Pd Pd Pd Pd Pd Pd Se Se Se Se Pd Pd Pd Pd Se Se Se Se Se Se Se Se Pd Pd Pd Pd Pd Pd Pd Pd Se Se Se Se Pd Pd Pd Pd Se Se Se Se Se Se Se Se Pd Pd Pd Pd Pd Pd Pd Pd Se Se Se Se Pd Pd Pd Pd Se Se Se Se Se Se Se Se Pd Pd Pd Pd Pd Pd Pd Pd Se Se Se Se Pd Pd Pd Pd Se Se Se Se Se Se Se Se Pd Pd Pd Pd Pd Pd Pd Pd Se Se Se Se Pd Pd Pd Pd Se Se Se Se Se Se Se Se Pd Pd Pd Pd", "substrate_atoms": 144, "positions_from_the_learned_potential_A": [[0.0, 4.65, 7.49], [1.92, 5.85, 7.98], [0.01, 2.96, 8.07], [3.84, 1.24, 8.57], [1.92, 5.86, 10.32], [0.0, 1.18, 10.97], [1.92, 4.19, 10.99], [1.92, 2.51, 11.64], [0.0, 1.06, 13.4], [1.92, 2.42, 14.06], [0.0, 5.44, 14.06], [3.83, 3.77, 14.72], [1.92, 2.28, 16.49], [0.0, 3.63, 17.15], [1.92, 0.6, 17.15], [1.92, 4.98, 17.81], [0.03, 3.48, 19.56], [1.91, 4.96, 20.19], [0.05, 1.85, 20.35], [3.79, 0.15, 20.95], [1.99, 4.65, 22.5], [11.4, 11.87, 23.47], [1.95, 2.88, 22.71], [1.81, 1.23, 23.41], [0.0, 10.7, 7.49], [1.92, 11.9, 7.98], [0.01, 9.02, 8.07], [3.84, 7.3, 8.57], [1.92, 11.91, 10.32], [0.0, 7.24, 10.97], [1.92, 10.24, 10.99], [1.92, 8.56, 11.64], [0.0, 7.12, 13.4], [1.92, 8.47, 14.06], [0.0, 11.5, 14.06], [3.83, 9.82, 14.72], [1.92, 8.33, 16.49], [0.0, 9.68, 17.15], [1.92, 6.66, 17.15], [1.92, 11.03, 17.81], [11.46, 9.56, 19.56], [1.88, 10.93, 20.28], [11.43, 7.91, 20.33], [3.87, 6.23, 20.79], [1.88, 10.69, 22.65], [0.08, 5.85, 23.4], [1.85, 8.95, 23.06], [1.85, 7.24, 23.47], [3.84, 4.65, 7.49], [5.75, 5.85, 7.98], [3.84, 2.96, 8.07], [7.67, 1.24, 8.57], [5.75, 5.86, 10.32], [3.83, 1.18, 10.97], [5.75, 4.19, 10.99], [5.75, 2.51, 11.64], [3.83, 1.06, 13.4], [5.75, 2.42, 14.06], [3.83, 5.44, 14.06], [7.66, 3.77, 14.72], [5.75, 2.28, 16.49], [3.83, 3.63, 17.15], [5.75, 0.6, 17.15], [5.75, 4.98, 17.81], [3.82, 3.48, 19.54], [5.77, 4.85, 20.23], [3.78, 1.84, 20.32], [7.62, 0.16, 20.92], [5.72, 4.64, 22.57], [3.82, 12.01, 23.4], [5.69, 2.9, 23.01], [5.68, 1.2, 23.47], [3.84, 10.7, 7.49], [5.75, 11.9, 7.98], [3.84, 9.02, 8.07], [7.67, 7.3, 8.57], [5.75, 11.91, 10.32], [3.83, 7.24, 10.97], [5.75, 10.24, 10.99], [5.75, 8.56, 11.64], [3.83, 7.12, 13.4], [5.75, 8.47, 14.06], [3.83, 11.5, 14.06], [7.66, 9.82, 14.72], [5.75, 8.33, 16.49], [3.83, 9.68, 17.15], [5.75, 6.66, 17.15], [5.75, 11.03, 17.81], [3.82, 9.59, 19.54], [5.73, 10.94, 20.26], [3.86, 7.92, 20.19], [7.68, 6.17, 20.91], [5.71, 10.7, 22.6], [3.88, 6.16, 23.22], [5.82, 8.97, 23.02], [5.89, 7.26, 23.42], [7.67, 4.65, 7.49], [9.58, 5.85, 7.98], [7.67, 2.96, 8.07], [0.01, 1.24, 8.57], [9.58, 5.86, 10.32], [7.66, 1.18, 10.97], [9.58, 4.19, 10.99], [9.58, 2.51, 11.64], [7.66, 1.06, 13.4], [9.58, 2.42, 14.06], [7.66, 5.44, 14.06], [11.5, 3.77, 14.72], [9.58, 2.28, 16.49], [7.66, 3.63, 17.15], [9.58, 0.6, 17.15], [9.58, 4.98, 17.81], [7.68, 3.48, 19.54], [9.59, 4.86, 20.27], [7.64, 1.84, 20.28], [0.0, 0.15, 20.99], [9.63, 4.54, 22.61], [7.61, 12.06, 23.39], [9.63, 2.82, 23.05], [9.58, 1.1, 23.47], [7.67, 10.7, 7.49], [9.58, 11.9, 7.98], [7.67, 9.02, 8.07], [0.01, 7.3, 8.57], [9.58, 11.91, 10.32], [7.66, 7.24, 10.97], [9.58, 10.24, 10.99], [9.58, 8.56, 11.64], [7.66, 7.12, 13.4], [9.58, 8.47, 14.06], [7.66, 11.5, 14.06], [11.5, 9.82, 14.72], [9.58, 8.33, 16.49], [7.66, 9.68, 17.15], [9.58, 6.66, 17.15], [9.58, 11.03, 17.81], [7.67, 9.55, 19.56], [9.56, 11.05, 20.22], [7.7, 7.89, 20.31], [11.48, 6.2, 20.93], [9.54, 10.63, 22.52], [7.64, 5.84, 23.39], [9.56, 8.85, 22.6], [9.6, 7.17, 23.25], [11.34, 9.94, 48.51], [0.32, 0.51, 48.51], [9.02, 8.04, 48.14], [2.64, 2.45, 48.15], [10.0, 1.48, 47.3], [1.69, 9.02, 47.3], [4.8, 3.06, 47.37], [6.85, 7.42, 47.36], [7.09, 9.92, 47.11], [10.18, 3.91, 47.04], [4.57, 0.56, 47.13], [1.5, 6.59, 47.04], [10.52, 6.37, 47.27], [6.97, 0.3, 47.48], [1.15, 4.13, 47.28], [4.7, 10.19, 47.49], [9.56, 10.11, 47.0], [2.1, 0.38, 47.0], [3.93, 6.49, 47.16], [7.74, 4.0, 47.15], [10.07, 11.97, 45.45], [1.6, 10.64, 45.44], [7.29, 5.82, 45.54], [4.38, 4.67, 45.54], [7.43, 1.97, 45.69], [4.25, 8.51, 45.69], [9.99, 8.1, 45.53], [1.67, 2.4, 45.54], [2.08, 0.5, 43.97], [9.59, 10.0, 43.97], [7.81, 3.89, 44.07], [3.87, 6.6, 44.07], [4.54, 0.55, 43.89], [1.42, 6.58, 43.89], [7.14, 9.95, 43.88], [10.26, 3.92, 43.9], [1.22, 4.1, 43.86], [4.7, 10.17, 43.92], [10.46, 6.4, 43.86], [6.97, 0.32, 43.91], [1.39, 9.04, 43.63], [10.29, 1.46, 43.64], [7.11, 7.46, 43.68], [4.57, 3.03, 43.68], [11.11, 9.69, 42.1], [0.57, 0.81, 42.1], [6.34, 3.63, 42.1], [5.34, 6.86, 42.1], [8.92, 6.98, 42.1], [2.77, 3.53, 42.1], [8.48, 0.9, 42.1], [3.2, 9.59, 42.1], [10.29, 1.39, 40.5], [1.4, 9.1, 40.5], [4.57, 3.04, 40.51], [7.11, 7.45, 40.51], [7.15, 9.94, 40.32], [10.26, 3.9, 40.34], [4.53, 0.55, 40.32], [1.42, 6.58, 40.34], [10.47, 6.39, 40.35], [6.97, 0.32, 40.33], [1.21, 4.1, 40.35], [4.71, 10.17, 40.32], [9.61, 9.96, 40.17], [2.07, 0.54, 40.17], [3.86, 6.55, 40.17], [7.82, 3.94, 40.17], [10.12, 11.84, 38.63], [1.56, 10.76, 38.63], [7.31, 5.82, 38.63], [4.37, 4.67, 38.63], [7.44, 2.02, 38.63], [4.23, 8.46, 38.63], [10.0, 8.04, 38.63], [1.69, 2.45, 38.63], [2.07, 0.53, 37.09], [9.61, 9.95, 37.09], [7.82, 3.94, 37.09], [3.85, 6.55, 37.09], [4.53, 0.55, 36.94], [1.42, 6.59, 36.92], [7.15, 9.94, 36.94], [10.26, 3.9, 36.93], [1.21, 4.1, 36.91], [4.71, 10.17, 36.93], [10.47, 6.39, 36.91], [6.97, 0.32, 36.93], [1.4, 9.1, 36.75], [10.29, 1.39, 36.76], [7.11, 7.45, 36.75], [4.57, 3.04, 36.75], [11.11, 9.69, 35.16], [0.57, 0.81, 35.16], [6.34, 3.63, 35.16], [5.34, 6.86, 35.16], [8.92, 6.98, 35.16], [2.77, 3.53, 35.16], [8.48, 0.9, 35.16], [3.2, 9.59, 35.16], [10.29, 1.39, 33.56], [1.4, 9.1, 33.56], [4.57, 3.04, 33.57], [7.11, 7.45, 33.57], [7.15, 9.94, 33.38], [10.26, 3.9, 33.39], [4.53, 0.55, 33.37], [1.42, 6.58, 33.4], [10.47, 6.39, 33.41], [6.97, 0.32, 33.38], [1.21, 4.1, 33.41], [4.71, 10.17, 33.38], [9.61, 9.96, 33.23], [2.07, 0.54, 33.23], [3.86, 6.55, 33.23], [7.82, 3.94, 33.23], [10.12, 11.84, 31.69], [1.56, 10.76, 31.69], [7.31, 5.82, 31.69], [4.37, 4.67, 31.69], [7.44, 2.02, 31.69], [4.23, 8.46, 31.69], [10.0, 8.04, 31.69], [1.69, 2.45, 31.69], [2.04, 0.52, 30.15], [9.6, 9.97, 30.18], [7.85, 3.93, 30.15], [3.84, 6.57, 30.17], [4.49, 0.49, 29.99], [1.42, 6.63, 29.97], [7.16, 9.95, 30.02], [10.28, 3.92, 30.06], [1.23, 4.15, 30.05], [4.7, 10.11, 29.9], [10.47, 6.39, 29.98], [6.92, 0.3, 30.03], [1.42, 9.12, 29.77], [10.22, 1.43, 29.85], [7.16, 7.48, 29.86], [4.62, 2.98, 29.87], [11.07, 9.68, 28.26], [0.49, 0.85, 28.28], [6.42, 3.38, 28.21], [5.31, 7.11, 28.31], [8.89, 6.93, 28.24], [2.76, 3.41, 28.35], [8.4, 0.92, 28.24], [3.15, 9.56, 28.06], [10.2, 1.41, 26.64], [1.25, 9.07, 26.55], [4.56, 2.88, 26.68], [7.14, 7.37, 26.58], [7.04, 9.9, 26.53], [10.05, 3.89, 26.46], [4.43, 0.38, 26.71], [1.34, 6.6, 26.71], [10.38, 6.39, 26.43], [6.88, 0.22, 26.48], [0.97, 4.01, 26.77], [4.61, 10.11, 26.15], [9.51, 10.16, 26.43], [1.96, 0.28, 26.43], [3.81, 6.86, 26.39], [7.67, 3.65, 26.03], [5.8, 5.28, 26.2], [3.1, 4.59, 25.75], [9.57, 8.24, 25.04], [1.52, 2.33, 25.15]], "relaxed_positions_A": [[0.0, 4.65, 7.49], [1.92, 5.85, 7.98], [0.01, 2.96, 8.07], [3.84, 1.24, 8.57], [1.92, 5.86, 10.32], [0.0, 1.18, 10.97], [1.92, 4.19, 10.99], [1.92, 2.51, 11.64], [0.0, 1.06, 13.4], [1.92, 2.42, 14.06], [0.0, 5.44, 14.06], [3.83, 3.77, 14.72], [1.92, 2.28, 16.49], [0.0, 3.63, 17.15], [1.92, 0.6, 17.15], [1.92, 4.98, 17.81], [0.04, 3.5, 19.61], [1.92, 5.0, 20.16], [0.08, 1.89, 20.43], [3.8, 0.17, 21.01], [2.03, 4.6, 22.49], [11.41, 11.81, 23.45], [2.0, 2.83, 22.63], [1.84, 1.2, 23.38], [0.0, 10.7, 7.49], [1.92, 11.9, 7.98], [0.01, 9.02, 8.07], [3.84, 7.3, 8.57], [1.92, 11.91, 10.32], [0.0, 7.24, 10.97], [1.92, 10.24, 10.99], [1.92, 8.56, 11.64], [0.0, 7.12, 13.4], [1.92, 8.47, 14.06], [0.0, 11.5, 14.06], [3.83, 9.82, 14.72], [1.92, 8.33, 16.49], [0.0, 9.68, 17.15], [1.92, 6.66, 17.15], [1.92, 11.03, 17.81], [11.45, 9.59, 19.62], [1.89, 10.97, 20.27], [11.41, 7.96, 20.4], [3.89, 6.27, 20.82], [1.89, 10.62, 22.65], [0.09, 5.79, 23.36], [1.84, 8.9, 23.09], [1.84, 7.2, 23.55], [3.84, 4.65, 7.49], [5.75, 5.85, 7.98], [3.84, 2.96, 8.07], [7.67, 1.24, 8.57], [5.75, 5.86, 10.32], [3.83, 1.18, 10.97], [5.75, 4.19, 10.99], [5.75, 2.51, 11.64], [3.83, 1.06, 13.4], [5.75, 2.42, 14.06], [3.83, 5.44, 14.06], [7.66, 3.77, 14.72], [5.75, 2.28, 16.49], [3.83, 3.63, 17.15], [5.75, 0.6, 17.15], [5.75, 4.98, 17.81], [3.81, 3.49, 19.6], [5.77, 4.86, 20.23], [3.74, 1.89, 20.42], [7.61, 0.2, 20.96], [5.7, 4.61, 22.6], [3.85, 11.93, 23.4], [5.64, 2.89, 23.07], [5.66, 1.19, 23.55], [3.84, 10.7, 7.49], [5.75, 11.9, 7.98], [3.84, 9.02, 8.07], [7.67, 7.3, 8.57], [5.75, 11.91, 10.32], [3.83, 7.24, 10.97], [5.75, 10.24, 10.99], [5.75, 8.56, 11.64], [3.83, 7.12, 13.4], [5.75, 8.47, 14.06], [3.83, 11.5, 14.06], [7.66, 9.82, 14.72], [5.75, 8.33, 16.49], [3.83, 9.68, 17.15], [5.75, 6.66, 17.15], [5.75, 11.03, 17.81], [3.81, 9.62, 19.58], [5.74, 10.95, 20.25], [3.86, 7.95, 20.21], [7.68, 6.2, 20.98], [5.75, 10.66, 22.63], [3.9, 6.19, 23.2], [5.88, 8.95, 23.09], [5.93, 7.25, 23.56], [7.67, 4.65, 7.49], [9.58, 5.85, 7.98], [7.67, 2.96, 8.07], [0.01, 1.24, 8.57], [9.58, 5.86, 10.32], [7.66, 1.18, 10.97], [9.58, 4.19, 10.99], [9.58, 2.51, 11.64], [7.66, 1.06, 13.4], [9.58, 2.42, 14.06], [7.66, 5.44, 14.06], [11.5, 3.77, 14.72], [9.58, 2.28, 16.49], [7.66, 3.63, 17.15], [9.58, 0.6, 17.15], [9.58, 4.98, 17.81], [7.69, 3.51, 19.57], [9.6, 4.9, 20.25], [7.64, 1.87, 20.29], [0.01, 0.19, 21.06], [9.63, 4.49, 22.61], [7.62, 12.08, 23.36], [9.66, 2.78, 23.08], [9.62, 1.09, 23.58], [7.67, 10.7, 7.49], [9.58, 11.9, 7.98], [7.67, 9.02, 8.07], [0.01, 7.3, 8.57], [9.58, 11.91, 10.32], [7.66, 7.24, 10.97], [9.58, 10.24, 10.99], [9.58, 8.56, 11.64], [7.66, 7.12, 13.4], [9.58, 8.47, 14.06], [7.66, 11.5, 14.06], [11.5, 9.82, 14.72], [9.58, 8.33, 16.49], [7.66, 9.68, 17.15], [9.58, 6.66, 17.15], [9.58, 11.03, 17.81], [7.68, 9.56, 19.62], [9.57, 11.09, 20.19], [7.75, 7.93, 20.41], [11.49, 6.24, 20.98], [9.51, 10.59, 22.52], [7.65, 5.78, 23.4], [9.51, 8.82, 22.56], [9.61, 7.14, 23.22], [11.33, 9.95, 48.59], [0.31, 0.52, 48.59], [9.0, 8.05, 48.23], [2.63, 2.46, 48.23], [9.98, 1.49, 47.39], [1.68, 9.03, 47.38], [4.79, 3.07, 47.46], [6.84, 7.43, 47.45], [7.08, 9.93, 47.2], [10.17, 3.92, 47.12], [4.56, 0.57, 47.21], [1.49, 6.59, 47.13], [10.51, 6.38, 47.35], [6.95, 0.31, 47.56], [1.13, 4.14, 47.36], [4.69, 10.2, 47.57], [9.55, 10.12, 47.08], [2.09, 0.39, 47.08], [3.92, 6.49, 47.24], [7.73, 4.01, 47.24], [10.06, 11.98, 45.53], [1.59, 10.64, 45.53], [7.27, 5.82, 45.63], [4.37, 4.68, 45.63], [7.41, 1.98, 45.77], [4.24, 8.52, 45.78], [9.98, 8.11, 45.62], [1.66, 2.41, 45.62], [2.07, 0.51, 44.06], [9.58, 10.01, 44.05], [7.8, 3.9, 44.16], [3.85, 6.6, 44.16], [4.52, 0.56, 43.97], [1.4, 6.59, 43.98], [7.13, 9.96, 43.97], [10.25, 3.93, 43.98], [1.21, 4.11, 43.94], [4.69, 10.18, 44.0], [10.45, 6.41, 43.94], [6.96, 0.33, 44.0], [1.38, 9.04, 43.72], [10.28, 1.47, 43.72], [7.1, 7.47, 43.77], [4.56, 3.04, 43.77], [11.1, 9.69, 42.19], [0.56, 0.82, 42.18], [6.33, 3.64, 42.19], [5.32, 6.87, 42.19], [8.9, 6.98, 42.19], [2.75, 3.54, 42.19], [8.47, 0.91, 42.19], [3.19, 9.6, 42.18], [10.27, 1.4, 40.59], [1.38, 9.11, 40.59], [4.56, 3.05, 40.59], [7.09, 7.46, 40.59], [7.14, 9.95, 40.4], [10.25, 3.91, 40.42], [4.52, 0.56, 40.4], [1.41, 6.59, 40.43], [10.46, 6.39, 40.44], [6.96, 0.33, 40.41], [1.19, 4.11, 40.44], [4.7, 10.18, 40.41], [9.59, 9.96, 40.26], [2.06, 0.54, 40.26], [3.84, 6.56, 40.26], [7.81, 3.95, 40.25], [10.11, 11.84, 38.72], [1.55, 10.76, 38.72], [7.3, 5.83, 38.72], [4.36, 4.68, 38.72], [7.43, 2.03, 38.72], [4.22, 8.47, 38.71], [9.98, 8.05, 38.72], [1.68, 2.45, 38.72], [2.06, 0.54, 37.17], [9.59, 9.96, 37.17], [7.81, 3.95, 37.18], [3.84, 6.55, 37.17], [4.52, 0.56, 37.03], [1.4, 6.6, 37.0], [7.14, 9.95, 37.03], [10.25, 3.91, 37.01], [1.2, 4.11, 37.0], [4.7, 10.18, 37.02], [10.46, 6.39, 37.0], [6.96, 0.33, 37.02], [1.39, 9.11, 36.84], [10.27, 1.4, 36.84], [7.1, 7.46, 36.84], [4.56, 3.05, 36.84], [11.1, 9.69, 35.24], [0.56, 0.82, 35.24], [6.33, 3.64, 35.24], [5.32, 6.87, 35.24], [8.9, 6.98, 35.24], [2.75, 3.54, 35.24], [8.47, 0.91, 35.25], [3.19, 9.6, 35.24], [10.27, 1.4, 33.65], [1.38, 9.11, 33.65], [4.56, 3.05, 33.65], [7.09, 7.46, 33.65], [7.14, 9.95, 33.46], [10.25, 3.91, 33.48], [4.52, 0.56, 33.46], [1.41, 6.59, 33.49], [10.46, 6.39, 33.49], [6.96, 0.33, 33.47], [1.19, 4.11, 33.49], [4.7, 10.18, 33.47], [9.59, 9.96, 33.32], [2.06, 0.54, 33.32], [3.84, 6.56, 33.31], [7.81, 3.95, 33.31], [10.11, 11.84, 31.78], [1.55, 10.76, 31.77], [7.3, 5.83, 31.77], [4.36, 4.68, 31.77], [7.43, 2.03, 31.78], [4.22, 8.47, 31.77], [9.98, 8.05, 31.77], [1.68, 2.45, 31.77], [2.02, 0.53, 30.22], [9.59, 9.98, 30.24], [7.85, 3.93, 30.24], [3.81, 6.58, 30.26], [4.47, 0.5, 30.07], [1.4, 6.62, 30.07], [7.14, 9.96, 30.09], [10.27, 3.92, 30.13], [1.21, 4.15, 30.12], [4.69, 10.12, 29.99], [10.46, 6.39, 30.06], [6.9, 0.31, 30.09], [1.41, 9.11, 29.84], [10.19, 1.44, 29.9], [7.13, 7.48, 29.92], [4.59, 2.99, 29.95], [11.07, 9.63, 28.32], [0.47, 0.9, 28.33], [6.44, 3.32, 28.32], [5.25, 7.12, 28.37], [8.9, 6.95, 28.32], [2.74, 3.42, 28.42], [8.37, 0.94, 28.28], [3.18, 9.53, 28.14], [10.17, 1.46, 26.7], [1.29, 9.03, 26.65], [4.57, 2.91, 26.81], [7.09, 7.36, 26.73], [7.05, 9.87, 26.57], [10.05, 3.94, 26.53], [4.42, 0.42, 26.69], [1.36, 6.56, 26.69], [10.39, 6.44, 26.48], [6.86, 0.17, 26.5], [0.99, 3.95, 26.75], [4.61, 10.13, 26.22], [9.52, 10.06, 26.45], [1.95, 0.38, 26.44], [3.79, 6.8, 26.4], [7.68, 3.62, 26.14], [5.84, 5.24, 26.38], [3.12, 4.54, 25.69], [9.65, 8.21, 24.97], [1.57, 2.35, 25.04]], "largest_force_eV_per_A": 0.065}, "notes_on_the_results": {"warnings": ["Alone, the slab of PdSe has states deep in its gap, as a face that isn't fully reconstructed does. Its bare levels, the dipole and the work may therefore be far from a real surface's, and so may the line-up where the crystals hardly bond.", "The joined cell has next to no gap in r²SCAN, so the offsets depend on how the states there are filled.", "The joined cell has rearranged, moving an atom of Pd in PdSe by 2.2 Å, and another search could end elsewhere.", "Alone, the slab of PdSe has rearranged, moving an atom of Pd by 2.2 Å. Its bare levels are that slab's, and the work is measured against it."]}, "run_times": ["structure search with the learned potential PET-MAD and D3 (312 atoms): 506 s on 16 vCPUs (Intel Xeon).", "r²SCAN+rVV10 potentials and edges of a bulk crystal in our DFT code, 2 runs (4 to 48 atoms): 9 to 15 s each on 16 vCPUs (AMD EPYC, Intel Xeon).", "HSE06 band edges of a bulk crystal in our DFT code (4 atoms): 7 s on 16 vCPUs (AMD EPYC).", "HSE06 band edges of a bulk crystal in our DFT code (48 atoms): 32 s on 60 vCPUs (AMD EPYC).", "r²SCAN+rVV10 relaxation of a slab in our DFT code (312 atoms): 2,296 s on 60 vCPUs (Intel Xeon).", "r²SCAN+rVV10 single point of a slab in our DFT code (312 atoms): 471 s on 60 vCPUs (Intel Xeon).", "r²SCAN+rVV10 relaxation of a slab in our DFT code, 2 runs (144 to 168 atoms): 290 to 2,389 s each on 16 vCPUs (Intel Xeon).", "r²SCAN+rVV10 single point of a slab in our DFT code, 2 runs (144 to 168 atoms): 157 to 259 s each on 16 vCPUs (Intel Xeon).", "r²SCAN+rVV10 relaxation of a slab in our DFT code, with no result as it stopped with an error, 2 runs: 2,469 to 3,532 s each on 16 vCPUs (Intel Xeon).", "r²SCAN+rVV10 single point of a slab in our DFT code, with no result as it stopped with an error, 2 runs: 1,261 to 1,327 s each on 16 vCPUs (Intel Xeon)."]}